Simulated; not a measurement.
{"formula": "LaGd3V4O16", "space_group": "C222", "property": "refractive index and optical absorption", "method": {"name": "r²SCAN by independent particles, moved to HSE06's gap, without excitons, local fields, phonons or spin–orbit coupling", "program": "dft", "known_error": "We have no test on magnets, and in our tests on 54 other crystals with direct gaps over 1.2 eV, it missed the refractive index measured below the gap by 3% on average."}, "notes": ["In a magnet one shift for all transitions is crude, and those within an ion's own shell, which colour many such crystals, are missing. r²SCAN misplaces the f levels of La and Gd, so the transitions from or to them are unreliable.", "The onsets share the error of HSE06's gap. In our tests on 35 oxides of early transition metals to which it gave over 4 eV, HSE06's gap was always wider than the measured one, mostly an edge of absorption, by 1.0 eV on average.", "The remaining notes are on the crystal's structure and ground state.", "In a wide-gap oxide of Ti, V, Nb, Ta, Mo or W, the gap in r²SCAN is typically 0 to 15% below the measured edge of absorption, by our tests.", "r²SCAN can choose the wrong magnetic order, or give one to a crystal that really has none."], "caution": "The crystal's structure or ground state is in some doubt; see the notes after the results.", "values": {"refractive_index_at_long_wavelengths": 2.04, "electronic_permittivity": 4.15, "refractive_index_at_589_nm": 2.09, "refractive_index_at_589_nm_by_polarisation": {"along a": 2.2, "along b": 2.03, "along c": 2.03}, "birefringence_at_long_wavelengths": 0.162, "birefringence_at_589_nm": 0.176, "abbe_number": 28, "onset_of_direct_absorption_at_1_per_μm_eV": 4.79, "onset_above_band_gap_eV": 0.27, "onset_of_direct_absorption_at_10_per_μm_eV": 5.19, "direct_absorption_at_589_nm_per_μm": 0, "efficiency_of_an_ideal_solar_cell_0.5_μm_thick_by_direct_absorption_percent": 0.0}, "structure": {"cell": {"a": 6.395, "b": 10.269, "c": 10.31}, "sites": [["La", "2a", 0, 0, 0], ["Gd", "2c", 0.5, 0, 0.5], ["Gd", "4k", 0.25, 0.25, 0.2538], ["V", "2b", 0, 0.5, 0], ["V", "2d", 0, 0, 0.5], ["V", "4k", 0.25, 0.25, 0.7427], ["O", "8l", 0.0771, 0.1618, 0.8329], ["O", "8l", 0.0783, 0.3416, 0.654], ["O", "8l", 0.1658, 0.4076, 0.0919], ["O", "8l", 0.1705, 0.0907, 0.4095]], "relaxed_in": "r²SCAN", "starting_structure": "a guess, made by putting other elements into another crystal's structure, and relaxing or resizing it with learned potentials"}, "ground_state": {"method": "r²SCAN", "program": "dft", "energy_above_hull_meV_per_atom": 5, "magnetic_order": "ferrimagnetic", "kind_of_order_is_decided_in_this_method": false}, "notes_on_the_results": {"notes": ["Every transition is moved up by 1.14 eV, which makes the least direct gap 4.52 eV, as in HSE06. That is also its band gap. The calculated cell is nearly 2 copies of a smaller one, whose bands it folds together, so the least direct gap here may be an indirect gap of that smaller cell.", "The transition across r²SCAN's least direct gap, at Γ in this cell's folded zone, is forbidden or nearly so: its Kane energy 2|p|²/m is under 0.01 eV. The first transition at that point whose mean Kane energy is 1 eV or more lies 0.40 eV higher.", "Some polarisation reaches 1 per μm at 4.76 eV, and at 4.90 eV all of them do, a spread of 0.14 eV. By axis, it is first reached at 4.90 eV along a, 4.76 eV along b and 4.76 eV along c.", "Up to 12 eV, the mean ε₂, smoothed by 0.1 eV, has peaks of 6.2 at 5.6 eV, 4.1 at 6.3 eV, 5.8 at 8.2 eV and 4.5 at 10.2 eV.", "The remaining notes are on the crystal's structure and ground state.", "The magnetic order is undecided, since the lowest states are too close to rank with confidence."]}, "run_times": {"this_property": ["HSE06 single point with band energies (24 atoms, 18 k-points, bands at 4 k-points, spin-polarised): 68 s on 16 vCPUs (Intel Xeon).", "r²SCAN single point with independent-particle optics (24 atoms, 120 k-points, 60-point k-mesh for the optics, 251 bands, k·p interpolation between the k-points, spin-polarised): 4.7 min on 16 vCPUs (Intel Xeon).", "r²SCAN single point with independent-particle optics (24 atoms, 120 k-points, 1 k-point for the optics, 106 empty bands, spin-polarised): 2.6 min on 16 vCPUs (Intel Xeon).", "Together these used 2.3 vCPU-hours."]}}